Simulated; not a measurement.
{"material": "P2₁/c Ag₂SiS₃(001) on Pnnm CaBr₂(010)", "family": "junctions of semiconductors and insulators", "design": {"substrate": "CaBr2", "film": "Ag2SiS3", "fit": 1}, "method": "One abrupt interface between two stoichiometric slabs in vacuum, at 0 K, with the film strained to the substrate. Indices are on the axes of each space group's standard setting. Each crystal was relaxed beforehand in r²SCAN+rVV10 in VASP. The learned potential PET-MAD ranked its faces and endings, and with D3 chose the arrangement, and but for magnetic metals and some other magnets set the film's thinning and inner displacements and each slab's far face, which DFT holds as they are. r²SCAN+rVV10 in our DFT code (PAW, 480 eV, dipole correction) relaxed up to 6 Å on each side of the interface, and the same atoms of each slab alone, for up to three pairs of endings. The values are those of the pair with the highest work of separation less the cost of its two cuts, which is the potential's less what the bare slabs gain in DFT. Band edges are those of the unstrained bulk crystals in HSE06, plus any spin–orbit shift from r²SCAN in VASP, lined up by the atoms' potentials in each slab's middle, and followed to the interface along any field there.", "check_against_measurements": {"summary": "The valence offsets were compared with published measurements on 103 pairs, whatever face was measured, and the conduction offsets on 40, many of them derived from measured gaps. They were 0.91 and 0.93 eV off (root mean square). Half of the valence offsets were within 0.38 eV, but 19 missed by over 1 eV, and the worst by 3.9 eV. Sorted afterwards, those with a face that is said to be made neutral by a partly filled plane, or with a warning of a field, did no better than predicting no change, and those with a gap of over 6 eV were about 1.2 eV off. The work and the dipole are unchecked. About a fifth of the library was added after this comparison: most of its magnets, ordered alloys and semimetals, every crystal of over 24 atoms, and those with Pr, Nd or a noble gas.", "properties": {"valence offset": {"bar": "missed, with a mean error in a change of 0.92 eV, against a bar of 0.35 and 1.76 for predicting no change", "least_change_taken_as_resolved": "0.95 eV"}, "conduction offset": {"bar": "missed, with a mean error in a change of 0.70 eV, against a bar of 0.35 and 1.42 for predicting no change", "least_change_taken_as_resolved": "0.95 eV"}}}, "warnings": ["Nothing tests how far the two crystals would react in time, or whether this interface could be grown. Other faces, endings or oxygen contents can give very different values."], "caution": "Some of these results are doubtful; see the notes after them.", "substrate": {"formula": "CaBr2", "space_group": "Pnnm", "lattice_lengths_A": [6.596, 6.896, 4.333], "face": "(010)", "cells_in_the_ending": 1, "outer_planes_before_relaxing": "Br, Ca at 1.2 Å, Br at 2.4 Å", "on_the_relaxed_bare_face": "each element's outermost atom lies at a depth of 0.0 Å for Br and 1.3 Å for Ca", "hse06_gap_eV": 5.89, "r2scan_rvv10_gap_without_spin_orbit_coupling_eV": 5.06, "spin_orbit_coupling_included": true, "bare_ionisation_energy_eV": 8.04, "bare_electron_affinity_eV": 2.15}, "film": {"formula": "Ag2SiS3", "space_group": "P2_1/c", "lattice_lengths_A": [6.587, 6.612, 13.043], "face": "(001)", "cells_in_the_ending": 1, "outer_planes_before_relaxing": "Ag, S₂ at 1.1 Å, Ag at 1.6 Å, Si₂S at 2.8 Å (the cut goes through a plane of Ag₂, and leaves it partly filled, with Ag)", "on_the_relaxed_bare_face": "each element's outermost atom lies at a depth of 0.0 Å for Ag, 0.2 Å for S and 2.0 Å for Si", "note": "The lattice lengths are the unstrained crystal's, and the bare levels the strained film's.", "hse06_gap_eV": 2.51, "r2scan_rvv10_gap_without_spin_orbit_coupling_eV": 1.82, "spin_orbit_coupling_included": true, "bare_ionisation_energy_eV": 6.13, "bare_electron_affinity_eV": 3.62}, "fit": "2 cells of Ag₂SiS₃(001) on 3 of CaBr₂(010), with [010] along [100], in 85.7 Å² and 150 atoms; the film is strained by −0.2% and −1.3% in the plane and +1.1% along its normal", "values": {"valence_offset_eV": 1.9, "conduction_offset_eV": -1.48, "work_of_separation_J_per_m2": 0.2, "shortest_distance_across_A": 2.81, "interface_dipole_eV": -0.0, "alignment": "straddling (type I), with the lower conduction edge in Ag₂SiS₃ and the higher valence edge in Ag₂SiS₃"}, "standard_errors": {"valence_offset_eV": 0.04, "conduction_offset_eV": 0.04, "interface_dipole_eV": 0.03, "shortest_distance_across_A": 0.01}, "definitions": {"valence_offset_eV": "The film's valence edge less the substrate's.", "conduction_offset_eV": "The film's conduction edge less the substrate's.", "work_of_separation_J_per_m2": "The energy to part the interface into two relaxed slabs, with the film still strained.", "shortest_distance_across_A": "The shortest distance between an atom of the substrate and one of the film.", "interface_dipole_eV": "How far joining raises the film's levels against the substrate's, from where a common vacuum level puts them.", "standard_errors": "Rough allowances for tied endings, a field in a slab, charge in r²SCAN's bands or a semimetal's gap on the k-mesh. They aren't statistical, and leave out the method's own error."}, "search": ["the learned potential PET-MAD, with D3's dispersion, relaxed 32 placings of 2 pairs of endings, and has a work of separation of 0.19 J/m² for this one", "CaBr₂ ends, before relaxing and in one cell of its face, in Br, Ca at 1.2 Å, Br at 2.4 Å", "Ag₂SiS₃ ends, before relaxing and in one cell of its face, in Ag, S₂ at 1.1 Å, Ag at 1.6 Å, Si₂S at 2.8 Å (the cut goes through a plane of Ag₂, and leaves it partly filled, with Ag)"], "other_endings": ["in the same DFT with Ag₂SiS₃ ending in Ag, S₂ at 1.2 Å, Ag at 1.7 Å, Si₂S at 2.8 Å (the cut goes through a plane of Ag₂, and leaves it partly filled, with Ag), which ranks 0.01 J/m² behind: valence offset +1.98 eV, conduction offset −1.40 eV, dipole +0.05 eV and work of separation 0.20 J/m², with a bare ionisation energy of 6.10 eV for Ag₂SiS₃ and Ag–Br nearest across (its joined cell's furthest atom, of Ag, moved 0.82 Å)", "another pair of endings ties with the first, in this ranking or in the potential's alone, so its values could have come first"], "bonding": "shortest distance across 2.81 Å (Ag–Br, the film's atom first); contacts within 1.17 times their covalent radii and 0.7 Å of both atoms' shortest: Ag–Br 2.3 per nm² at 2.81–2.95 Å", "structure": {"cell_A": [[0.0, 6.596, 0.0], [-12.999, 0.0, 0.0], [0.0, 0.0, 57.6]], "symbols": "Br Ca Br Br Ca Br Br Ca Br Br Ca Br Br Ca Br Br Ca Br Br Ca Br Br Ca Br Br Ca Br Br Ca Br Br Ca Br Br Ca Br Br Ca Br Br Ca Br Br Ca Br Br Ca Br Br Ca Br Br Ca Br Ag S S Ag S Si Si S Ag S S Ag Ag S S Ag S Si Si S Ag S S Ag Ag S S Ag S Si Si S Ag S S Ag Ag S S Ag S Si Si S Ag S S Ag Ag S S Ag S Si Si S Ag S S Ag Ag S S Ag S Si Si S Ag S S Ag Ag S S Ag S Si Si S Ag S S Ag Ag S S Ag S Si Si S Ag S S Ag", "substrate_atoms": 54, "positions_from_the_learned_potential_A": [[-8.66, 4.56, 7.04], [-6.49, 3.35, 8.35], [-8.66, 1.6, 9.32], [-6.5, 4.98, 10.68], [-8.66, 6.59, 11.71], [-6.5, 1.49, 12.9], [-8.67, 4.78, 13.95], [-6.5, 3.3, 15.15], [-8.67, 1.81, 16.35], [-6.5, 5.11, 17.4], [-8.67, 0.0, 18.6], [-6.5, 1.49, 19.8], [-8.67, 4.78, 20.85], [-6.51, 3.27, 22.02], [-8.7, 1.66, 23.03], [-6.56, 4.91, 24.43], [-8.62, 0.12, 25.41], [-6.39, 1.63, 26.22], [-4.33, 4.56, 7.04], [-2.16, 3.35, 8.35], [-4.33, 1.6, 9.32], [-2.16, 4.98, 10.68], [-4.33, 6.59, 11.71], [-2.17, 1.49, 12.9], [-4.33, 4.78, 13.95], [-2.17, 3.3, 15.15], [-4.33, 1.81, 16.35], [-2.17, 5.11, 17.4], [-4.33, 0.0, 18.6], [-2.17, 1.49, 19.8], [-4.33, 4.78, 20.85], [-2.15, 3.28, 22.03], [-4.33, 1.62, 22.89], [-2.1, 4.95, 24.44], [-4.36, 0.02, 25.21], [-2.28, 1.63, 26.19], [-12.99, 4.56, 7.04], [-10.83, 3.35, 8.35], [-13.0, 1.6, 9.32], [-10.83, 4.98, 10.68], [-13.0, 6.59, 11.71], [-10.83, 1.49, 12.9], [0.0, 4.78, 13.95], [-10.83, 3.3, 15.15], [0.0, 1.81, 16.35], [-10.83, 5.11, 17.4], [0.0, 0.0, 18.6], [-10.83, 1.49, 19.8], [0.0, 4.78, 20.85], [-10.83, 3.32, 22.04], [-12.96, 1.67, 23.06], [-10.83, 4.96, 24.49], [-12.99, 0.11, 25.44], [-10.8, 1.4, 26.66], [-0.3, 5.73, 50.56], [-2.17, 4.21, 50.37], [-11.6, 0.8, 50.43], [-9.46, 6.46, 49.56], [-12.09, 3.73, 48.77], [-1.26, 3.61, 48.58], [-12.23, 1.57, 48.6], [-1.38, 1.47, 48.29], [-10.75, 5.12, 47.17], [-1.85, 4.55, 46.8], [-11.26, 0.94, 46.84], [-0.17, 6.08, 45.66], [-9.83, 2.78, 45.61], [-11.74, 4.22, 44.49], [-1.65, 1.25, 44.45], [-12.26, 1.82, 43.96], [-2.11, 4.72, 43.01], [-10.75, 4.81, 42.74], [-2.25, 0.28, 42.7], [-10.9, 0.37, 42.43], [-0.75, 3.27, 41.47], [-11.36, 3.84, 40.99], [-1.27, 0.87, 40.94], [-9.67, 2.32, 39.83], [-12.84, 5.61, 39.79], [-1.75, 4.17, 38.66], [-11.15, 0.55, 38.63], [-2.27, 6.57, 38.14], [-11.62, 3.67, 37.18], [-0.76, 3.58, 36.91], [-11.76, 1.52, 36.87], [-0.9, 1.42, 36.6], [-10.25, 5.12, 35.64], [-1.36, 4.55, 35.16], [-10.77, 0.92, 35.12], [-12.69, 6.08, 34.0], [-9.35, 2.78, 33.96], [-11.27, 4.24, 32.78], [-1.22, 1.2, 32.85], [-11.83, 1.85, 32.49], [-1.64, 4.71, 31.3], [-10.29, 4.9, 31.03], [-1.72, 0.26, 31.04], [-10.42, 0.46, 30.94], [-0.03, 3.18, 30.02], [-10.9, 4.17, 29.17], [-0.67, 0.86, 29.34], [-9.27, 2.39, 28.99], [-6.8, 5.73, 50.56], [-8.67, 4.21, 50.37], [-5.1, 0.8, 50.43], [-2.96, 6.46, 49.56], [-5.59, 3.73, 48.77], [-7.76, 3.61, 48.58], [-5.73, 1.57, 48.6], [-7.88, 1.47, 48.29], [-4.25, 5.12, 47.17], [-8.35, 4.55, 46.8], [-4.76, 0.94, 46.84], [-6.67, 6.08, 45.66], [-3.33, 2.78, 45.61], [-5.24, 4.22, 44.49], [-8.15, 1.25, 44.45], [-5.76, 1.82, 43.96], [-8.61, 4.72, 43.01], [-4.25, 4.81, 42.74], [-8.75, 0.28, 42.7], [-4.4, 0.37, 42.43], [-7.25, 3.27, 41.47], [-4.86, 3.84, 40.99], [-7.77, 0.87, 40.94], [-3.17, 2.32, 39.83], [-6.34, 5.61, 39.79], [-8.25, 4.17, 38.66], [-4.65, 0.55, 38.63], [-8.77, 6.57, 38.14], [-5.12, 3.67, 37.18], [-7.26, 3.58, 36.91], [-5.26, 1.52, 36.87], [-7.4, 1.42, 36.6], [-3.75, 5.12, 35.64], [-7.86, 4.55, 35.16], [-4.27, 0.92, 35.12], [-6.19, 6.08, 34.0], [-2.85, 2.78, 33.96], [-4.76, 4.23, 32.72], [-7.61, 1.29, 32.85], [-5.21, 1.79, 32.33], [-8.15, 4.75, 31.36], [-3.78, 4.84, 30.95], [-8.26, 0.31, 31.12], [-3.88, 0.4, 30.73], [-6.61, 3.17, 30.0], [-4.4, 4.0, 29.13], [-7.39, 0.87, 29.3], [-2.64, 2.35, 28.89]], "relaxed_positions_A": [[-8.66, 4.56, 7.04], [-6.49, 3.35, 8.35], [-8.66, 1.6, 9.32], [-6.5, 4.98, 10.68], [-8.66, 6.59, 11.71], [-6.5, 1.49, 12.9], [-8.67, 4.78, 13.95], [-6.5, 3.3, 15.15], [-8.67, 1.81, 16.35], [-6.5, 5.11, 17.4], [-8.67, 0.0, 18.6], [-6.5, 1.49, 19.8], [-8.67, 4.78, 20.85], [-6.51, 3.28, 22.04], [-8.7, 1.66, 23.04], [-6.56, 4.93, 24.42], [-8.62, 0.13, 25.43], [-6.39, 1.65, 26.23], [-4.33, 4.56, 7.04], [-2.16, 3.35, 8.35], [-4.33, 1.6, 9.32], [-2.16, 4.98, 10.68], [-4.33, 6.59, 11.71], [-2.17, 1.49, 12.9], [-4.33, 4.78, 13.95], [-2.17, 3.3, 15.15], [-4.33, 1.81, 16.35], [-2.17, 5.11, 17.4], [-4.33, 0.0, 18.6], [-2.17, 1.49, 19.8], [-4.33, 4.78, 20.85], [-2.15, 3.28, 22.04], [-4.33, 1.62, 22.9], [-2.12, 4.95, 24.43], [-4.36, 0.03, 25.24], [-2.26, 1.65, 26.18], [-12.99, 4.56, 7.04], [-10.83, 3.35, 8.35], [-13.0, 1.6, 9.32], [-10.83, 4.98, 10.68], [-13.0, 6.59, 11.71], [-10.83, 1.49, 12.9], [0.0, 4.78, 13.95], [-10.83, 3.3, 15.15], [0.0, 1.81, 16.35], [-10.83, 5.11, 17.4], [0.0, 0.0, 18.6], [-10.83, 1.49, 19.8], [0.0, 4.78, 20.85], [-10.83, 3.32, 22.06], [-12.96, 1.67, 23.07], [-10.82, 4.95, 24.49], [-12.99, 0.09, 25.45], [-10.82, 1.41, 26.65], [-0.31, 5.73, 50.56], [-2.18, 4.2, 50.38], [-11.61, 0.79, 50.43], [-9.47, 6.46, 49.56], [-12.1, 3.72, 48.77], [-1.28, 3.61, 48.58], [-12.25, 1.57, 48.6], [-1.39, 1.46, 48.3], [-10.76, 5.11, 47.17], [-1.86, 4.55, 46.8], [-11.27, 0.94, 46.84], [-0.18, 6.07, 45.66], [-9.84, 2.78, 45.61], [-11.75, 4.22, 44.5], [-1.66, 1.24, 44.46], [-12.28, 1.82, 43.97], [-2.12, 4.71, 43.01], [-10.77, 4.81, 42.74], [-2.26, 0.27, 42.7], [-10.91, 0.37, 42.43], [-0.77, 3.26, 41.47], [-11.37, 3.83, 40.99], [-1.28, 0.86, 40.95], [-9.69, 2.31, 39.83], [-12.85, 5.6, 39.79], [-1.76, 4.17, 38.66], [-11.17, 0.54, 38.63], [-2.28, 6.57, 38.14], [-11.63, 3.67, 37.18], [-0.78, 3.57, 36.91], [-11.77, 1.51, 36.88], [-0.92, 1.42, 36.6], [-10.26, 5.12, 35.65], [-1.38, 4.54, 35.16], [-10.78, 0.92, 35.12], [-12.7, 6.07, 34.01], [-9.36, 2.78, 33.96], [-11.28, 4.24, 32.79], [-1.22, 1.21, 32.85], [-11.82, 1.84, 32.47], [-1.65, 4.7, 31.31], [-10.3, 4.89, 31.04], [-1.72, 0.26, 31.05], [-10.41, 0.46, 30.93], [-0.06, 3.18, 30.0], [-10.9, 4.14, 29.19], [-0.65, 0.84, 29.35], [-9.26, 2.37, 28.96], [-6.81, 5.73, 50.56], [-8.68, 4.2, 50.38], [-5.11, 0.79, 50.43], [-2.97, 6.46, 49.56], [-5.6, 3.72, 48.77], [-7.78, 3.61, 48.58], [-5.75, 1.57, 48.6], [-7.89, 1.46, 48.3], [-4.26, 5.11, 47.17], [-8.36, 4.55, 46.8], [-4.77, 0.94, 46.84], [-6.68, 6.07, 45.66], [-3.34, 2.78, 45.61], [-5.25, 4.22, 44.5], [-8.16, 1.24, 44.46], [-5.78, 1.82, 43.97], [-8.62, 4.71, 43.01], [-4.27, 4.81, 42.74], [-8.76, 0.27, 42.7], [-4.41, 0.37, 42.43], [-7.26, 3.26, 41.47], [-4.87, 3.83, 40.99], [-7.78, 0.86, 40.95], [-3.19, 2.31, 39.83], [-6.35, 5.6, 39.79], [-8.26, 4.17, 38.66], [-4.67, 0.54, 38.63], [-8.78, 6.57, 38.14], [-5.13, 3.67, 37.18], [-7.28, 3.57, 36.91], [-5.27, 1.51, 36.88], [-7.42, 1.42, 36.6], [-3.76, 5.12, 35.65], [-7.87, 4.54, 35.16], [-4.28, 0.92, 35.12], [-6.2, 6.07, 34.01], [-2.86, 2.78, 33.96], [-4.77, 4.23, 32.74], [-7.61, 1.29, 32.86], [-5.2, 1.79, 32.32], [-8.15, 4.74, 31.37], [-3.79, 4.82, 30.97], [-8.25, 0.31, 31.12], [-3.88, 0.4, 30.73], [-6.63, 3.18, 29.98], [-4.41, 3.99, 29.14], [-7.36, 0.85, 29.31], [-2.63, 2.34, 28.88]], "largest_force_eV_per_A": 0.022}, "notes_on_the_results": {"warnings": ["Ag₂SiS₃'s bare levels, and so the dipole, are those of its partly filled plane, and may be far from a real surface's. So may the line-up, where the crystals hardly bond."]}, "run_times": ["structure search with the learned potential PET-MAD and D3 (150 atoms): 347 s on 16 vCPUs (Intel Xeon).", "r²SCAN+rVV10 potentials and edges of a bulk crystal in our DFT code, 2 runs (6 to 24 atoms): 4 to 13 s each on 16 vCPUs (AMD EPYC).", "HSE06 band edges of a bulk crystal in our DFT code (6 atoms): 7 s on 16 vCPUs (AMD EPYC).", "HSE06 band edges of a bulk crystal in our DFT code (24 atoms): 30 s on 60 vCPUs (AMD EPYC).", "r²SCAN+rVV10 relaxation of a slab in our DFT code, 5 runs (54 to 150 atoms): 60 to 475 s each on 16 vCPUs (AMD EPYC, Intel Xeon).", "r²SCAN+rVV10 single point of a slab in our DFT code, 5 runs (54 to 150 atoms): 23 to 289 s each on 16 vCPUs (AMD EPYC, Intel Xeon)."]}